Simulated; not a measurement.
{"title": "Ordered monolayers of R–NH₂ (R = 1H,1H,2H,2H-perfluorodecyl) on bare hexagonal La₂O₃(0001)", "method": "Plane-wave PAW DFT in VASP 6.6.1, at 0 K with no vibrations. rev-vdW-DF2 relaxed the structures, and r²SCAN+rVV10, optB88-vdW and BEEF-vdW are single points on those. The three vdW-DFs use VASP's recommended PAW datasets at 500 eV, and r²SCAN+rVV10 harder ones at 600 eV. The single points have real-space projectors, a dipole correction and on a metal a finer mesh of k-points than the relaxations. Smearing is Gaussian, of 0.15 eV on a metal and otherwise 0.03, and energies are extrapolated to none. At each density, rigid molecules with extended chains were packed from random starts, the learned potential PET-MAD-S with D3 relaxed and varied the best of those, and DFT relaxed the lowest few. The free molecule is the lowest of up to four conformers, with its chain extended. A second search on the potential began from the lowest arrangements of the heads and their protons that it had found with ethyl tails.", "known_errors": "This kind of calculation missed our marks against measured monolayers, each of which was compared at its measured density, or else at the one with the lowest energy per molecule. For 33 layers the change of work function was off by 0.5 to 0.6 eV (69 to 87%, by the functional), mostly too negative, which is about as poor as guessing one value. Only 8 of those were measured from a clean face, and there rev-vdW-DF2 was off by 0.4 eV (56%). The tilts of 22 were off by 23° (109%), mostly too large. The thicknesses of 13 were off by 18%, and the densities of 18 by 19%, both mostly too small. The energies are unchecked. A second, harder search of 55 random layers found a packing over 0.1 eV lower for 3 of them, by up to 0.3 eV (16%). It moved their changes of work function, which depend strongly on the packing, by about 0.14 eV (12%) on average, and by up to 1.6 eV. Finer k-points moved 16 layers' energies by at most 0.02 eV (0.3% on average). The layer is a perfect crystal with at most three molecules in its cell, on a flat face. So small a cell can space the heads unevenly, which overstates a layer's crowding. A real layer has disordered chains, domains and pinholes, and may rebuild the face, as thiolates do on Cu, Ag and Au by binding adatoms. The search started from the stated form of the head, with acidic protons free to move, so another form may be lower. No barrier to forming the layer, or to its falling apart, was calculated. The energies leave out the entropy that a gas loses on binding, and any solvent, so they don't by themselves say which density forms. ", "face": {"name": "bare hexagonal La₂O₃(0001)", "made": "The slab was cut from the bulk crystal, with 2 layers of five planes, of which the lowest is held. Its back is bare and relaxed. It keeps the lattice constants of r²SCAN+rVV10, and was relaxed again in each layer's own cell."}, "molecule": {"formula": "C₁₀H₆F₁₇N", "smiles": "NCCC(F)(F)C(F)(F)C(F)(F)C(F)(F)C(F)(F)C(F)(F)C(F)(F)C(F)(F)F", "R": "1H,1H,2H,2H-perfluorodecyl"}, "equation": "R–NH₂ → RNH₂*", "notation": "* marks what is on the face, and a negative energy is downhill from the clean face and the gas. A tilt is from the face's normal, and the thickness runs from the clean face's highest atom to each molecule's highest, both other than H, and is averaged over the cell's molecules. The change of work function is that of the vacuum level over the face, against that under the slab. It leaves out band bending.", "layers": [{"molecules_per_nm²": 3.74, "area_per_molecule_Å²": 26.7, "molecules_in_the_cell": 2, "k_points": "2×3", "energy_of_the_equation_per_molecule_eV": {"rev-vdW-DF2": -1.33, "r²SCAN+rVV10": -1.57, "optB88-vdW": -1.91, "BEEF-vdW": -1.38}, "energy_per_area_in_rev-vdW-DF2_eV_per_nm²": -5.0, "change_of_work_function_eV": {"rev-vdW-DF2": -0.36, "r²SCAN+rVV10": -0.33, "optB88-vdW": -0.36, "BEEF-vdW": -0.33}, "tilt_of_each_tail_degrees": [27, 27], "thickness_Å": 14.2, "gauche_bonds_within_the_cell's_tails": 0, "each_molecule's_bonds_to_the_face_Å": ["N–La 2.74", "N–La 2.76"], "packings_relaxed_with_the_potential": 239, "DFT's_other_packings_above_it_eV_per_molecule": [0.02, 0.05]}, {"molecules_per_nm²": 2.99, "area_per_molecule_Å²": 33.4, "molecules_in_the_cell": 2, "k_points": "2×3", "energy_of_the_equation_per_molecule_eV": {"rev-vdW-DF2": -1.4, "r²SCAN+rVV10": -1.61, "optB88-vdW": -1.95, "BEEF-vdW": -1.41}, "energy_per_area_in_rev-vdW-DF2_eV_per_nm²": -4.2, "change_of_work_function_eV": {"rev-vdW-DF2": -0.23, "r²SCAN+rVV10": -0.18, "optB88-vdW": -0.23, "BEEF-vdW": -0.22}, "tilt_of_each_tail_degrees": [44, 40], "thickness_Å": 12.2, "gauche_bonds_within_the_cell's_tails": 1, "each_molecule's_bonds_to_the_face_Å": ["N–La 2.72", "N–La 2.79"], "packings_relaxed_with_the_potential": 240, "DFT's_other_packings_above_it_eV_per_molecule": [0.04, 0.07, 0.09]}, {"molecules_per_nm²": 2.49, "area_per_molecule_Å²": 40.1, "molecules_in_the_cell": 1, "k_points": "3×3", "energy_of_the_equation_per_molecule_eV": {"rev-vdW-DF2": -1.32, "r²SCAN+rVV10": -1.48, "optB88-vdW": -1.82, "BEEF-vdW": -1.28}, "energy_per_area_in_rev-vdW-DF2_eV_per_nm²": -3.3, "change_of_work_function_eV": {"rev-vdW-DF2": -0.59, "r²SCAN+rVV10": -0.55, "optB88-vdW": -0.59, "BEEF-vdW": -0.58}, "tilt_of_each_tail_degrees": [49], "thickness_Å": 11.2, "gauche_bonds_within_the_cell's_tails": 1, "each_molecule's_bonds_to_the_face_Å": ["N–La 2.76, F–La 3.14"], "packings_relaxed_with_the_potential": 215, "DFT's_other_packings_above_it_eV_per_molecule": [0.03, 0.04]}], "between_the_densities": {"molecules_per_nm²_with_the_lowest_energy_per_molecule": {"rev-vdW-DF2": 2.99, "r²SCAN+rVV10": 2.99, "optB88-vdW": 2.99, "BEEF-vdW": 2.99}, "one_density_is_within_0.05_eV_of_the_lowest_in_every_method": true, "energy_of_each_added_molecule_eV": {"from 2.49 to 2.99 per nm²": {"rev-vdW-DF2": -1.8, "r²SCAN+rVV10": -2.2, "optB88-vdW": -2.6, "BEEF-vdW": -2.1}, "from 2.99 to 3.74 per nm²": {"rev-vdW-DF2": -1.0, "r²SCAN+rVV10": -1.4, "optB88-vdW": -1.8, "BEEF-vdW": -1.2}}, "note": "An added molecule's energy is a small difference between two layers, which magnifies their errors several times."}, "structure_of_one_layer": {"molecules_per_nm²": 2.99, "cell_Å": [[-9.822, 3.402, 0.0], [0.0, -6.805, 0.0], [0.0, 0.0, 42.0]], "atoms_Å": ["O -3.93 -2.27 1.00 held", "La -5.89 -1.14 1.60 held", "O -3.93 0.00 3.11 held", "La -3.93 -2.27 4.59 held", "O -5.90 -1.14 5.24 held", "O -3.92 -2.28 7.04", "La -5.90 -1.14 7.68", "O -0.03 0.05 9.19", "La -3.94 -2.27 10.61", "O -5.88 -1.17 11.32", "O -5.89 1.13 1.00 held", "La -7.86 2.27 1.60 held", "O -5.90 -3.40 3.11 held", "La -5.90 1.13 4.59 held", "O -7.86 2.27 5.24 held", "O -5.90 1.13 7.03", "La -7.85 2.27 7.69", "O -1.91 -3.42 9.18", "La -5.92 1.11 10.74", "O -7.91 2.29 11.30", "O -0.00 -2.27 1.00 held", "La -1.97 -1.14 1.60 held", "O -0.00 0.00 3.11 held", "La -0.00 -2.27 4.59 held", "O -1.97 -1.14 5.24 held", "O 0.00 -2.26 7.04", "La -1.97 -1.12 7.69", "O -5.91 -3.39 9.15", "La -0.02 -2.28 10.65", "O -1.98 -1.17 11.32", "O -1.97 -5.67 1.00 held", "La -3.93 -4.54 1.60 held", "O -1.97 -3.40 3.11 held", "La -1.97 -5.67 4.59 held", "O -3.93 -4.54 5.24 held", "O -1.98 -5.67 7.01", "La -3.93 -4.56 7.71", "O -7.87 -0.02 9.19", "La -1.94 -5.68 10.77", "O -3.92 -4.52 11.25", "O -7.86 -2.27 1.00 held", "La -0.00 -4.54 1.60 held", "O -7.86 0.00 3.11 held", "La -7.86 -2.27 4.59 held", "O -0.00 -4.54 5.24 held", "O -7.86 -2.27 7.03", "La -0.02 -4.54 7.68", "O -3.94 -0.03 9.17", "La -7.85 -2.26 10.65", "O 0.07 -4.50 11.41", "N -5.64 -5.37 13.42", "C -6.67 -4.80 14.30", "C -7.65 -5.87 14.79", "C -6.98 -6.90 15.69", "F -6.05 -6.30 16.52", "F -6.29 -7.84 14.94", "C -7.98 -7.68 16.60", "F -8.74 -6.77 17.28", "F -8.80 -8.40 15.77", "C -7.34 -8.64 17.66", "F -6.48 -9.50 17.04", "F -6.64 -7.87 18.54", "C -8.37 -9.52 18.46", "F -9.29 -8.70 19.05", "F -9.00 -10.34 17.57", "C -7.73 -10.42 19.58", "F -6.87 -9.69 20.34", "F -7.03 -11.43 18.97", "C -8.80 -11.06 20.54", "F -9.87 -11.49 19.81", "F -9.22 -10.09 21.42", "C -8.25 -12.27 21.37", "F -8.13 -13.35 20.55", "F -7.03 -11.95 21.89", "C -9.17 -12.71 22.57", "F -10.44 -12.89 22.15", "F -8.70 -13.87 23.06", "F -9.15 -11.79 23.55", "H -5.20 -6.20 13.83", "H -4.88 -4.69 13.24", "H -7.26 -4.08 13.70", "H -6.25 -4.27 15.17", "H -8.46 -5.39 15.35", "H -8.10 -6.42 13.94", "N -1.54 -5.59 13.53", "C -1.33 -6.80 14.33", "C -2.67 -7.53 14.43", "C -2.61 -8.95 14.95", "F -1.43 -9.57 14.57", "F -3.64 -9.69 14.38", "C -2.73 -9.09 16.50", "F -1.63 -8.51 17.06", "F -3.84 -8.39 16.90", "C -2.84 -10.56 17.06", "F -3.91 -11.19 16.48", "F -1.70 -11.22 16.70", "C -3.02 -10.67 18.62", "F -1.92 -10.13 19.22", "F -4.12 -9.95 18.98", "C -3.21 -12.14 19.15", "F -2.22 -12.93 18.63", "F -4.41 -12.61 18.71", "C -3.17 -12.26 20.71", "F -3.98 -11.31 21.26", "F -1.89 -12.04 21.13", "C -3.63 -13.66 21.25", "F -4.95 -13.84 20.99", "F -2.91 -14.63 20.62", "C -3.44 -13.87 22.79", "F -4.12 -12.93 23.49", "F -3.92 -15.09 23.11", "F -2.14 -13.81 23.15", "H -0.66 -5.12 13.29", "H -2.12 -4.92 14.03", "H -0.91 -6.60 15.33", "H -0.61 -7.44 13.78", "H -3.39 -6.96 15.03", "H -3.05 -7.62 13.39"]}, "run_times": ["rev-vdW-DF2 relaxation of a molecule in VASP, with the learned potential PET-MAD-S choosing the steps, 2 runs (34 atoms): 573 to 950 s each on 32 vCPUs (AMD EPYC, Intel Xeon).", "single points of a molecule in VASP, in rev-vdW-DF2, optB88-vdW, BEEF-vdW (34 atoms): 1,063 s on 32 vCPUs (AMD EPYC).", "single points of a molecule in VASP, in r²SCAN+rVV10 (34 atoms): 461 s on 32 vCPUs (AMD EPYC).", "search over packings with the learned potential PET-MAD-S and D3, 12 runs (60 to 118 atoms): 212 to 1,291 s each on 32 vCPUs (AMD EPYC, Intel Xeon).", "rev-vdW-DF2 relaxation in VASP, with the learned potential PET-MAD-S choosing the steps, 10 runs (64 to 118 atoms): 1,563 to 5,822 s each on 32 vCPUs (AMD EPYC, Intel Xeon).", "rev-vdW-DF2 relaxation in VASP, with the learned potential PET-MAD-S choosing the steps, 6 runs (30 to 50 atoms): 611 to 1,517 s each on 16 vCPUs (AMD EPYC, Intel Xeon).", "single points in VASP, in rev-vdW-DF2, optB88-vdW, BEEF-vdW, 3 runs (64 to 118 atoms): 1,148 to 2,076 s each on 32 vCPUs (AMD EPYC).", "single points in VASP, in r²SCAN+rVV10, 6 runs (30 to 118 atoms): 899 to 3,296 s each on 32 vCPUs (AMD EPYC, Intel Xeon).", "single points in VASP, in rev-vdW-DF2, with spin, 3 runs (64 to 118 atoms): 785 to 2,165 s each on 32 vCPUs (AMD EPYC).", "single points in VASP, in rev-vdW-DF2, optB88-vdW, BEEF-vdW, 3 runs (30 to 50 atoms): 1,137 to 2,136 s each on 16 vCPUs (AMD EPYC, Intel Xeon).", "search over packings with the learned potential PET-MAD-S and D3, 6 runs (40 to 64 atoms): 157 to 576 s each on 16 vCPUs (AMD EPYC)."]}